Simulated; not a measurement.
{"property": "segregation of a dopant, solute or vacancy to a planar fault", "host": "Si", "host_structure": "diamond-cubic", "fault": "coherent twin boundary on (1 1 1)", "guest": "As on a site of Si, at a charge of +1", "series": ["Guests on sites of Si at the coherent twin boundary on (1 1 1) in diamond-cubic Si"], "definition": "A segregation energy is that of the cell with the guest at a site, less that with it at the reference, 8.3 Å from the fault's middle. A negative one means that the fault binds the guest. The cell has a uniform background of opposite charge, and no free carriers. The record is for this charge alone, which needn't be the stable one.", "method": "r²SCAN, with plane waves and PAW, in a fixed periodic cell of 288 sites, in which the faults lie 19 Å apart and the guest 13.3 Å from its images. The learned potential PET-MAD, which knows no charge, relaxed 24 starts, with the guest or its neighbours pushed off each site. r²SCAN relaxed every atom, from each ideal site, shaken and without symmetry. The plane waves faded out smoothly about a cutoff of 390 eV, with Gaussian smearing of 0.01 eV, and energies are taken to zero width. The k-mesh was 2×2×1, shifted off Γ. The DFT code's search for lower electronic states ran on each final structure, and included magnetic ones. HSE06 and PBEsol repeated the main sites as single points on r²SCAN's structures, at 300 and 300 eV. The structures were scaled by 0.998 for PBEsol, which brings the pure host to that functional's own volume. There is no spin–orbit coupling, and no vibration or temperature. Neighbours are listed out to 2.88 Å, or to 1.22 times the nearest one's distance if that is more.", "known_errors": "No segregation energy has been checked against a measurement. Wider or longer cells moved ten guests' energies by 0.003 eV (3%) on average, and at most by 0.019. A search with about three times the starts, and harder shakes, changed one of 32 cases drawn at random by over 0.01 eV: an interstitial H, by 0.08. None of those guests had a lone pair.", "segregation_energy_on_the_site_nearest_the_fault's_middle_eV": {"r2SCAN": -0.018, "HSE06": -0.013, "PBEsol": -0.017}, "agreement": "The methods agree on the sign. They span 0.005, or 31% of their mean size.", "sites": [{"height_ang": -1.19, "segregation_energy_eV": {"r2SCAN": -0.018, "HSE06": -0.013, "PBEsol": -0.017}, "r2SCAN": {"without_the_guest": {"stacking": "hexagonal", "neighbours_ang": "3 Si at 2.358, 1 Si at 2.376", "bader_charge_e": -0.01}, "neighbours_ang": "3 Si at 2.425, 1 Si at 2.443", "move_off_the_site_ang": 0.0, "bader_charge_e": -1.19, "gap_on_a_mesh_that_misses_the_band_edges_eV": 0.77}}, {"height_ang": -1.98, "segregation_energy_eV": {"r2SCAN": 0.012, "HSE06": 0.013, "PBEsol": 0.013}, "r2SCAN": {"without_the_guest": {"stacking": "cubic", "neighbours_ang": "4 Si at 2.358", "bader_charge_e": 0.01}, "neighbours_ang": "4 Si at 2.422", "move_off_the_site_ang": 0.01, "bader_charge_e": -1.21, "gap_on_a_mesh_that_misses_the_band_edges_eV": 0.74}}, {"height_ang": -4.33, "segregation_energy_eV": {"r2SCAN": 0.007}, "r2SCAN": {"without_the_guest": {"stacking": "cubic", "neighbours_ang": "4 Si at 2.357", "bader_charge_e": 0.01}, "neighbours_ang": "4 Si at 2.423", "move_off_the_site_ang": 0.0, "bader_charge_e": -1.21, "gap_on_a_mesh_that_misses_the_band_edges_eV": 0.79}}, {"height_ang": -5.12, "segregation_energy_eV": {"r2SCAN": -0.003}, "r2SCAN": {"without_the_guest": {"stacking": "cubic", "neighbours_ang": "4 Si at 2.357", "bader_charge_e": 0.0}, "neighbours_ang": "4 Si at 2.423", "move_off_the_site_ang": 0.0, "bader_charge_e": -1.21, "gap_on_a_mesh_that_misses_the_band_edges_eV": 0.8}}, {"height_ang": -7.47, "segregation_energy_eV": {"r2SCAN": 0.001}, "r2SCAN": {"without_the_guest": {"stacking": "cubic", "neighbours_ang": "4 Si at 2.357", "bader_charge_e": 0.0}, "neighbours_ang": "4 Si at 2.424", "move_off_the_site_ang": 0.0, "bader_charge_e": -1.21, "gap_on_a_mesh_that_misses_the_band_edges_eV": 0.8}}, {"height_ang": 8.26, "role": "the reference", "stands_at_eV": 0.0, "r2SCAN": {"without_the_guest": {"stacking": "cubic", "neighbours_ang": "4 Si at 2.357", "bader_charge_e": 0.0}, "neighbours_ang": "4 Si at 2.424", "move_off_the_site_ang": 0.0, "bader_charge_e": -1.21, "gap_on_a_mesh_that_misses_the_band_edges_eV": 0.8}}], "clean_fault_r2SCAN": {"energy_mJ_per_m2": 18.7, "expansion_along_the_normal_ang": 0.017, "volume_for_each_site_ang3": 20.19}, "perfect_crystal_r2SCAN": {"space_group": "Fd-3m (227)", "unstrained_cell_to_which_the_indices_refer": {"a_ang": 5.444, "b_ang": 5.444, "c_ang": 5.444, "alpha": 90.0, "beta": 90.0, "gamma": 90.0}, "bulk_modulus_at_fixed_shape_and_sites_GPa": 97, "unstrained_gap_eV": 0.77}, "structures_r2SCAN": {"about": "The atoms are those nearest the guest, in Å from it, with z along the fault's normal.", "cell_ang": [[11.55, -6.668, 0.0], [0.0, 13.336, 0.0], [0.0, 0.0, 37.755]], "at_a_height_of_-1.19_ang": ["As 0.000 0.000 0.000", "Si 1.979 1.142 -0.812", "Si 0.000 -2.285 -0.812", "Si -1.979 1.142 -0.812", "Si 0.000 0.000 2.443", "Si 1.918 3.351 0.012", "Si -1.918 3.351 0.012", "Si 3.862 -0.015 0.012", "Si -1.943 -3.337 0.012", "Si 1.943 -3.337 0.012", "Si -3.862 -0.014 0.012", "Si -1.919 1.108 -3.166", "Si 1.919 1.108 -3.166", "Si 0.000 -2.216 -3.166", "Si 1.942 1.121 3.168", "Si 0.000 -2.243 3.168", "Si -1.943 1.121 3.168"], "at_the_reference": ["As 0.000 0.000 0.000", "Si 1.978 1.142 -0.812", "Si 0.000 0.000 2.424", "Si 0.000 -2.284 -0.811", "Si -1.978 1.142 -0.812", "Si 1.919 3.351 0.010", "Si 3.862 -0.014 0.010", "Si -1.943 -3.337 0.010", "Si 1.943 -3.337 0.010", "Si -3.862 -0.014 0.010", "Si -1.919 3.351 0.010", "Si 1.919 1.108 -3.167", "Si -1.943 -1.122 3.147", "Si 1.942 -1.122 3.147", "Si 0.000 -2.216 -3.167", "Si 0.000 2.243 3.147", "Si -1.919 1.108 -3.167"]}, "run_times": ["r²SCAN relaxation of the perfect crystal, in the DFT code (2 atoms): 6 s on 8 vCPUs (AMD EPYC).", "r²SCAN relaxation of a fault, with single points of it and of the perfect crystal, in the DFT code (24 atoms): 32 s on 16 vCPUs (AMD EPYC).", "a search of a guest's sites and forms on the learned potential PET-MAD (288 atoms): 99 s on 16 vCPUs (AMD EPYC).", "r²SCAN runs of the wide cell without a guest, in the DFT code, 2 runs (288 atoms): 26 to 71 s each on 16 vCPUs (AMD EPYC).", "r²SCAN relaxation and single point of a guest at one site, in the DFT code, 6 runs (288 atoms): 578 to 754 s each on 16 vCPUs (AMD EPYC).", "HSE06 single points on r²SCAN's structures, in the DFT code (288 atoms): 54 s on one H200.", "PBEsol search for the perfect crystal's volume, in the DFT code (2 atoms): 4 s on 8 vCPUs (AMD EPYC).", "PBEsol single points on r²SCAN's structures, in the DFT code, 3 runs (288 atoms): 268 to 314 s each on 16 vCPUs (AMD EPYC)."]}